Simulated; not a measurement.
{"film": "amorphous In–Ga–Zn oxide (In:Ga:Zn = 1:3:2)", "defect": "one F in place of an O", "series": "F atoms in place of O in amorphous In–Ga–Zn oxide (In:Ga:Zn = 1:3:2), from site to site", "method": "Plane-wave PAW DFT in our DFT code, at the one k-point (¼, ¼, ¼) and at the film's own fixed lattice. r²SCAN found the structures, with the middle of a smooth cutoff at 330 eV in the searches and then at 540 eV. HSE06, DD-PBE0 and HISS are single points at those structures, at 510 eV. DD-PBE0 has 1/ε∞ = 0.294 of exact exchange, by the film's calculated ε∞, and HISS is a double range-separated hybrid. An even number of electrons was relaxed without spin, and then tested for a lower magnetic state in r²SCAN, but not in the hybrids. \"HSE06, relaxed\" is no single point, but has each structure converged again in HSE06. At each charge DFT relaxed starting structures about the site. Where a first round of those gave a form of the wanted sort, with an even number of electrons, a learned potential proposed more. The lowest form of that sort was taken, which needn't be the lowest in the cell. Where hops were searched, it then settled, step by step, into any lower minimum that it reaches with its charge kept, either over less than 0.2 eV or, if that minimum is no hop away, by a way no higher than its lowest hop. The film wasn't annealed about it. At +1 it's the ion F⁻ at the chosen O's site, or within 2.5 Å of it. At −1, r²SCAN searched for a form that traps two further electrons on metals, of which one lies within 4.2 Å of that site or of the ion. Where there is none, or the level (+1/−1) lies over the conduction edge, it's a shallow donor as far as this search shows, and any such trap is at most metastable. Its starts had the ion at or beside its site, so that form and level are for an ion that has had no time to diffuse away. Parting into a neutral vacancy and a distant ion is often lower, and is estimated apart, where both were calculated. That adds the vacancy's formation energy to that of the added ion that is its cell's lowest in r²SCAN, with no interaction or barrier. Charge 0 wasn't searched, since all three traps of one electron that we tested gave it to the band in a larger cell. A hop moves the defect by over 1.5 Å, or changes which anions are bonded to each other. It keeps its charge all the way, and in r²SCAN has a barrier back of at least 0.15 eV. Ways on which the charge leaves for a band weren't aimed at, and don't count. A move of under 2.5 Å counts only if the ion both loses a metal and gains one. Changing places with an O was hardly searched. A hop may only cross the void that it's in, and leaving that can take several times as much, so the lowest doesn't show how mobile it is. Its hops were aimed at places between the film's atoms. Most leave its own site vacant, though an O may move in. Those by way of a second vacancy, which may be far lower, weren't searched. A hop's barrier is r²SCAN's highest saddle over the start, with no zero-point energy or correction for images. Where it has several, those within 0.1 eV of that one were tested too, and some lower ones, as where its prefactor is large. Its rate adds the waiting time over any of them that lengthens the wait by a quarter or more in some method. An untested one may still be the slowest. A rate is along that one way, and counts no time in any minimum but the start. A hop's end may fall further. A single hop may be undone, so these aren't the activation energies of diffusion. Climbing-image nudged elastic bands (NEBs) ran towards the likeliest neighbouring minima. A saddle was sought at each hump, and any that converged was relaxed down both sides, until saddles, or NEBs with no hump, joined the two ends, or a few rounds had run. The lowest hops found are given, with each sort of end in turn. Rates are from harmonic transition-state theory with quantum modes and no thermal expansion, times Skodje and Truhlar's tunnelling factor for a parabolic barrier. A prefactor is one saddle's rate divided by exp(−barrier/kT), so it includes the zero-point energy, which the barrier leaves out. Every method's rate has r²SCAN's prefactor, in which any other mode within 15 cm⁻¹ of zero counts as 15. The modes are the whole cell's, at the lower cutoff. Structures and charges are r²SCAN's. A way that was still unjoined after a few rounds of NEBs was dropped, unless those put it under every joined hop, in which case more were run. In, Ga and Zn count as bonded to O, F or N within 2.65, 2.35 and 2.5 Å, and to Cl within 0.35 more. Two anions are bonded within 2.1 Å, or 2.3 with Cl. A metal's count of O leaves out an added O₂. Its bond to O is broken or made if it passes that length by 0.15 Å on both sides.", "film's_making": "The film is modelled by 8 cubic, periodic and stoichiometric cells of 168 atoms, with no surface and no hydrogen of their own. A learned potential cooled each from a melt, at 10 K/ps from 1,900 to 700 K, at no pressure. r²SCAN relaxed the cells to zero pressure, though a cube keeps a shear stress of about 1 GPa, and aged them: it put a vacancy (neutral, and +2) or a proton at each O, or a hydride beside each metal atom, relaxed, undid that and relaxed again, and kept any form that was over 0.04 eV lower with no O–O or metal–metal bond. A wider search can still find lower ones. A sputtered or ALD film isn't made so, and its structure may differ.", "known_errors": "At 14 sites of seven such defects in two compositions, r²SCAN's search was repeated with about twice the starts and paths. Two, of F and Cl in an O's place, found lower starts and hadn't ended. Of the others' 14 lowest barriers, eight stayed within 0.05 eV, and six fell, by 3 to 23%, so a lower hop is often missed. Converged again in cells four times as large, in r²SCAN at the lower cutoff, 13 barriers moved by 0.06 eV (root mean square; 4% of their mean), and one of them by about 20%. Another, which moves 26 atoms, didn't converge there. At the same structures, 94 r²SCAN barriers, none of them O₂'s, differed in VASP by 0.05 eV (root mean square; 4% of their mean), and the oxide ion's by 9%. Against the RPA at the same structures, 131 barriers of F, Cl, N₂ and the oxide ion differed by 8% in r²SCAN, 4% in HSE06, 5% in DD-PBE0 and 14% in HISS (root mean squares, over their mean of 1.3 eV). These defects' prefactors weren't tested, and nor was the harmonic approximation.", "lab_check": "We know of no measured barrier or rate that is surely this defect's, so these values are unchecked.", "cell": {"atoms": "In12 Ga36 Zn24 O96", "side_Å": 12.78, "film's_density_g/cm³": 5.48}, "site": "cell 3, site 142 (In2GaZn), an O that was chosen at random, apart from its cell's others", "charges": [{"charge": "+1", "start": {"it_is": "a fluoride ion", "its_anions": [{"atom": "F", "its_metals_(and_how_many_O_each_has)": "In at 2.11 Å (5 O), In at 2.16 Å (4 O), Ga at 2.31 Å (4 O)", "Bader_charge_e": -0.79}]}, "search": "54 relaxations at neighbouring places, 34 NEBs and 31 saddles, some of which may be the same", "hops": [{"hop": "F moves to another place", "its_move_Å": 3.91, "its_metals": {"kept": "none", "lost": "In2Ga", "gained": "Ga2"}, "from_its_site_at_the_start_and_the_end_Å": [0.5, 4.4], "an_O_ends_within_1_Å_of_where_it_was": false, "saddles_on_the_way": 2, "film's_change": {"furthest_move": "F by 3.91 Å", "move_over_0.5_Å": "1 F, 2 O and 1 Zn", "bonds_broken": "2 Ga–O and 1 Zn–O", "bonds_made": "1 In–O, 1 Ga–O and 1 Zn–O"}, "saddle": {"its_unstable_mode_moves_most": "F", "its_anions": [{"atom": "F", "its_metals_(and_how_many_O_each_has)": "Ga at 1.89 Å (5 O)", "Bader_charge_e": -0.81}], "atoms_within_3.5_Å_of_the_moving_F_xyz": "F 0.00 0.00 0.00; Ga 1.03 0.77 1.39; O 0.15 -1.20 -2.33; O 1.72 2.03 0.17; O 2.46 -0.64 0.88; O 0.57 -0.65 2.55; In 2.02 -1.15 -1.40; O -0.41 2.20 1.66; O -1.85 2.09 -0.54; Ga -2.16 1.57 1.32; Zn -1.52 -1.99 -1.67; In -0.05 3.08 -0.56; Ga -2.92 0.88 -1.47; Ga 1.85 -1.93 2.15; O -1.15 -3.25 -0.29", "imaginary_wavenumber_cm⁻¹": 92}, "end": {"it_is": "a fluoride ion", "its_anions": [{"atom": "F", "its_metals_(and_how_many_O_each_has)": "Ga at 1.94 Å (4 O), Ga at 1.98 Å (5 O)", "Bader_charge_e": -0.79}]}, "end_over_the_start_eV": {"r²SCAN": 0.99, "HSE06": 1.05, "DD-PBE0": 1.1, "HISS": 1.23}, "barrier_eV": {"r²SCAN": 1.61, "HSE06": 1.67, "DD-PBE0": 1.74, "HISS": 1.9}, "barrier's_range_across_methods": {"eV": 0.29, "percent_of_their_mean": 17}, "zero-point_change_eV": -0.06, "other_saddles_that_slow_it": [{"over_r²SCAN's_highest_eV": {"r²SCAN": 0.0, "HSE06": 0.0, "DD-PBE0": 0.01, "HISS": 0.02}, "imaginary_wavenumber_cm⁻¹": 99, "zero-point_change_eV": -0.07, "prefactor_THz": {"100 °C": 1300.0, "250 °C": 1000.0, "400 °C": 910.0}}], "rates": {"100 °C": {"prefactor_THz": 410.0, "log10_of_the_rate_per_second": {"r²SCAN": -7.2, "HSE06": -8.1, "DD-PBE0": -9.0, "HISS": -11.2}, "range_in_decades": 4.0}, "250 °C": {"prefactor_THz": 340.0, "log10_of_the_rate_per_second": {"r²SCAN": -1.1, "HSE06": -1.7, "DD-PBE0": -2.4, "HISS": -3.9}, "range_in_decades": 2.8}, "400 °C": {"prefactor_THz": 320.0, "log10_of_the_rate_per_second": {"r²SCAN": 2.3, "HSE06": 1.9, "DD-PBE0": 1.3, "HISS": 0.1}, "range_in_decades": 2.2}}, "notes": ["Its rates count the other saddle given too, while the barrier and the prefactor beside them are those of r²SCAN's highest alone. A height over it is from single points at both saddles, as the search left them, with spin tested only at a narrow gap."]}], "barriers_of_the_other_hops_that_were_found,_in_r²SCAN_at_the_lower_cutoff_eV": [1.98, 2.75, 2.81, 2.84, 3.19, 3.81], "notes": ["While its hops were searched, it settled 0.65 eV under the first search's lowest form, in r²SCAN, and they start from there.", "At the start, relaxing in HSE06 led to another structure, with a move of 0.6 Å, so that has no value."]}], "note_on_the_runs": "A run of rough relaxations has up to four, with the time of all and the steps of the longest.", "run_times": ["rough r²SCAN relaxations of a search, in our DFT code, 15 runs (168 atoms): 335 to 1,111 s each on 4 vCPUs (AMD EPYC, AMD EPYC 9755, Intel Xeon).", "rough r²SCAN bands, with their saddles and descents, in our DFT code, 34 runs (168 atoms): 269 to 6,773 s each on 4 vCPUs (AMD EPYC, AMD EPYC 9755, Intel Xeon).", "r²SCAN saddle search and single point, in our DFT code (168 atoms): 612 s on 8 vCPUs (Intel Xeon).", "single points in HSE06, DD-PBE0, HISS, with the search for lower states, in our DFT code, 2 runs (168 atoms): 39 s each on one H100.", "HSE06 saddle search and single point, in our DFT code (168 atoms): 28 s on one H100.", "r²SCAN relaxation and single point, in our DFT code (168 atoms): 207 s on 8 vCPUs (AMD EPYC).", "HSE06 relaxation and single point, in our DFT code (168 atoms): 24 s on one H100.", "the whole cell's rough r²SCAN force constants, by finite differences, in our DFT code, 3 runs (168 atoms): 213 to 239 s each on one H100.", "single points in r²SCAN, HSE06, DD-PBE0, HISS, with the search for lower states, in our DFT code, 2 runs (168 atoms): 40 to 64 s each on one H100."]}